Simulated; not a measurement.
{"property": "ideal tensile strength", "host": "Y2O3", "host_structure": "bixbyite-type", "load": "tension along [1 1 1]", "series": ["Ideal strengths of bixbyite-type Y2O3", "The ideal strength of bixbyite-type crystals in tension along [1 1 1]"], "definition": "The crystal is stretched along [1 1 1], which is z, with its atoms and the other five stresses relaxed. The x axis is along [2 -1 -1]. The ideal strength is the first peak of the true stress against the engineering strain, along a path that keeps the cell's periodicity and the symmetry that the load leaves. It is an upper bound for a crystal with no defects, and real ones usually fail far below it.", "method": "r²SCAN, PBEsol and RPBE each relaxed the crystal and followed its own path, in VASP 6.6.1 (a patched build), in a cell of 40 atoms with 32 k-points and Gaussian smearing of 0.07 eV. All values are from plane waves to 600 eV and the PAW datasets Y_sv and O_GW_new. Stresses were corrected for the basis's Pulay stress. An optimiser of ours relaxed whatever the load's symmetry leaves free, until what was left should change the stress by about 1% or 0.02 GPa, though a point, even the peak, can be some 6% high where the crystal is about to give way. The highest point was then nudged, within that symmetry, and relaxed again more tightly. A fall of under 2% or 0.03 GPa isn't counted as a peak. The peak is the highest calculated point, so its strain can be off by half a step, and its stress can be about 2% low. HSE06 is a single point at r²SCAN's peak, on 4 k-points. Its stress is the slope of its energy along that path, with r²SCAN's change to the finer mesh added, so it only estimates its own peak. The runs had no spin. r²SCAN's path was tested near its highest stress, and further back if it was unstable there. The test took the phonons by finite displacements (Phonopy), at Γ alone, and long waves in every direction from the elastic constants under that stress. It misses instabilities at other wavevectors, and any that has healed by that strain. Wavevectors are in the conventional cell's reciprocal vectors. A long wave's stiffness isn't given where a phonon at Γ is imaginary. Gaps are those on the k-mesh. There is no spin–orbit coupling, zero-point motion or temperature.", "known_errors": "On the cases calculated so far, the main method missed its check against published measurements, most of them taken from abstracts or at second hand: the limit in tension should be at least the strength of the best whiskers, nanowires and sheets, and was 2.4 times that at the median of 31 axes. But it was over 10% below in 5, mostly fcc metals along [1 1 0], whose measurements are themselves doubtful. Over all, the order was right in 84% of the pairs whose measurements differ by over 30%. In a sample of cases, a finer k-mesh with less smearing moved most peaks by under 1%, but several metals' by up to 7%. Where a curve pauses, the mesh can also decide whether that pause counts as the first peak, and so change the value severalfold. Single points in a second code, our DFT code, on the same structures gave most peak stresses within 2%, and all over 1 GPa within 6%. Where PBEsol's peak was estimated in the same way as HSE06's, as a test, it missed that functional's own by 1% at the median, but by over 10% in a few cases.", "peak_stress_GPa": {"r2SCAN": 20.3, "PBEsol": 19.5, "RPBE": 15.6, "HSE06": 19.3}, "agreement": "The methods span 4.7 GPa, or 25% of their mean size.", "strain_at_the_peak_percent": {"r2SCAN": 15.0, "PBEsol": 13.8, "RPBE": 15.0}, "how_the_path_ends": {"r2SCAN, PBEsol and RPBE": "The stress passes through a smooth peak."}, "earlier_instability": "In r²SCAN the path becomes unstable at very roughly 13.1% strain and 19.4 GPa, which is 96% of its highest stress, by a long elastic wave that runs along about (-0.5, 0.9, 0) in x, y and z and moves the atoms along (-0.4, -0.2, 0.9), or else by a phonon at Γ, which is imaginary in the same test. The tests place it only between 19.0 and 20.1 GPa. Beyond that the crystal would leave this path. It may fail there, or turn into a less symmetric form that carries more, which wasn't followed.", "peak_stress_over_modulus_under_this_load_r2SCAN": 0.106, "unstrained_crystal": {"space_group": "Ia-3 (206)", "conventional_cell_to_which_the_indices_refer": {"r2SCAN": {"a_ang": 10.613}, "PBEsol": {"a_ang": 10.544}, "RPBE": {"a_ang": 10.743}}, "modulus_under_this_load_from_the_elastic_constants_r2SCAN_GPa": 192, "the_same_from_a_parabola_through_the_path's_first_three_points_r2SCAN_GPa": 195, "structure_r2SCAN": {"cell_ang": [[-8.665, 0.0, 3.064], [4.333, -7.504, 3.064], [4.333, 7.504, 3.064]], "atoms_ang": ["Y 0.000 0.000 4.596", "Y -4.333 0.000 1.532", "Y 2.166 3.752 1.532", "Y 2.166 -3.752 1.532", "Y 2.967 -1.876 4.396", "Y -2.967 -5.628 4.795", "Y 0.141 3.508 4.396", "Y 6.358 0.244 4.795", "Y -3.109 -1.632 4.396", "Y -3.391 5.384 4.795", "Y -2.967 1.876 4.795", "Y 2.967 5.628 4.396", "Y -0.141 -3.508 4.795", "Y -6.358 -0.244 4.396", "Y 3.109 1.632 4.795", "Y 3.391 -5.384 4.396", "O 1.083 -1.712 5.652", "O 2.124 -0.238 8.195", "O -2.398 -3.515 5.398", "O -5.142 -2.040 5.264", "O 0.942 1.794 5.652", "O -0.856 1.958 8.195", "O 4.243 -0.319 5.398", "O 4.338 -3.433 5.264", "O -2.024 -0.081 5.652", "O -1.268 -1.721 8.195", "O -1.845 3.834 5.398", "O 0.804 5.473 5.264", "O -1.083 1.712 3.539", "O -2.124 0.238 0.996", "O 2.398 3.515 3.793", "O 5.142 2.040 3.927", "O -0.942 -1.794 3.539", "O 0.856 -1.958 0.996", "O -4.243 0.319 3.793", "O -4.338 3.433 3.927", "O 2.024 0.081 3.539", "O 1.268 1.721 0.996", "O 1.845 -3.834 3.793", "O -0.804 -5.473 3.927"]}}, "path_r2SCAN": {"columns": ["strain_percent", "stress_GPa", "energy_meV_per_atom", "volume_change_percent", "strain_along_x_percent", "strain_along_y_percent", "the_Y–O_bond_that_stretches_most_ang", "gap_eV"], "rows": ["0.0 | 0.01 | 0.0 | 0.0 | 0.0 | 0.0 | 2.248 | 4.66", "1.0 | 1.94 | 0.9 | 0.4 | -0.3 | -0.3 | 2.265 | 4.64", "2.5 | 4.77 | 5.5 | 1.1 | -0.7 | -0.7 | 2.292 | 4.6", "5.0 | 9.3 | 21.6 | 2.3 | -1.3 | -1.3 | 2.341 | 4.51", "7.5 | 13.3 | 47.3 | 3.6 | -1.8 | -1.8 | 2.397 | 4.4", "10.0 | 16.6 | 80.9 | 5.0 | -2.3 | -2.3 | 2.459 | 4.27", "12.5 | 19.0 | 120.5 | 6.6 | -2.7 | -2.7 | 2.529 | 4.13", "14.4 | 20.1 | 152.9 | 7.9 | -2.9 | -2.9 | 2.588 | 4.03", "15.0 | 20.3 | 164.0 | 8.5 | -2.9 | -2.9 | 2.642 | 4.0", "15.6 | 19.9 | 175.0 | 9.2 | -2.8 | -2.8 | 2.731 | 3.98", "15.9 | 19.7 | 180.3 | 9.5 | -2.8 | -2.8 | 2.766 | 3.97", "16.2 | 19.4 | 185.8 | 9.9 | -2.8 | -2.8 | 2.804 | 3.96", "16.6 | 19.0 | 191.3 | 10.3 | -2.7 | -2.7 | 2.844 | 3.95", "16.9 | 18.8 | 196.4 | 10.6 | -2.7 | -2.7 | 2.87 | 3.93", "17.2 | 18.4 | 201.5 | 11.0 | -2.7 | -2.7 | 2.903 | 3.92", "17.5 | 18.0 | 206.5 | 11.4 | -2.6 | -2.6 | 2.934 | 3.91"]}, "tests_of_stability_r2SCAN": {"columns": ["strain_percent", "lowest_phonon", "stiffness_of_the_softest_long_wave_GPa"], "rows": ["10.0 | 2.62 THz at Γ | 42.1", "12.5 | 1.48 THz at Γ | 35.0", "14.4 | 1.50i THz at Γ | –"]}, "path_PBEsol_strain_percent_and_stress_GPa": "0.0 0.0; 1.0 1.9; 2.5 4.68; 5.0 9.21; 7.5 13.2; 10.0 16.5; 12.5 18.9; 13.8 19.5; 15.0 19.5; 15.3 19.4; 15.6 19.1; 15.9 18.9; 16.2 18.6; 16.6 18.3; 16.9 17.9; 17.5 17.3", "path_RPBE_strain_percent_and_stress_GPa": "0.0 0.0; 1.0 1.7; 2.5 4.17; 5.0 7.99; 7.5 11.2; 10.0 13.6; 12.5 15.1; 15.0 15.6; 17.5 15.3", "at_the_highest_stress_r2SCAN": {"space_group": "R-3 (148)", "stresses_xx_yy_zz_yz_xz_xy_GPa_tension_positive": [0.01, 0.01, 20.3, 0.0, 0.0, 0.0], "bonds_in_the_cell_with_their_lengths_unstrained_and_here_ang": ["6 Y–O: 2.25 to 2.64", "6 Y–O: 2.27 to 2.57", "6 Y–O: 2.28 to 2.56", "6 Y–O: 2.34 to 2.62", "6 Y–O: 2.25 to 2.34", "6 Y–O: 2.28 to 2.32", "6 Y–O: 2.27 to 2.30", "5 more sets", "12 Y–O: 2.34 to 2.29", "6 Y–O: 2.27 to 2.22", "6 Y–O: 2.34 to 2.28"], "structure": {"cell_ang": [[-8.416, 0.0, 3.523], [4.208, -7.288, 3.523], [4.208, 7.288, 3.523]], "atoms_ang": ["Y 0.000 0.000 5.285", "Y -4.208 0.000 1.762", "Y 2.104 3.644 1.762", "Y 2.104 -3.644 1.762", "Y 2.887 -1.795 4.971", "Y -2.887 -5.437 5.528", "Y 0.111 3.398 4.971", "Y 6.152 0.218 5.528", "Y -2.998 -1.603 4.971", "Y -3.265 5.219 5.528", "Y -2.887 1.795 5.599", "Y 2.887 5.437 5.042", "Y -0.111 -3.398 5.599", "Y -6.152 -0.218 5.042", "Y 2.998 1.603 5.599", "Y 3.265 -5.219 5.042", "O 1.121 -1.668 6.446", "O 2.055 -0.205 9.477", "O -2.288 -3.411 6.270", "O -4.995 -1.957 5.983", "O 0.884 1.805 6.446", "O -0.850 1.882 9.477", "O 4.097 -0.276 6.270", "O 4.192 -3.347 5.983", "O -2.005 -0.137 6.446", "O -1.204 -1.677 9.477", "O -1.810 3.686 6.270", "O 0.802 5.304 5.983", "O -1.121 1.668 4.124", "O -2.055 0.205 1.093", "O 2.288 3.411 4.300", "O 4.995 1.957 4.587", "O -0.884 -1.805 4.124", "O 0.850 -1.882 1.093", "O -4.097 0.276 4.300", "O -4.192 3.347 4.587", "O 2.005 0.137 4.124", "O 1.204 1.677 1.093", "O 1.810 -3.686 4.300", "O -0.802 -5.304 4.587"]}}, "gaps_there_on_HSE06's_mesh_eV": {"HSE06": 4.97, "r2SCAN": 4.0}, "run_times": ["r²SCAN relaxation of the crystal, in VASP (40 atoms): 1,573 s on 32 vCPUs (AMD EPYC).", "r²SCAN relaxations along the path, in VASP, 12 runs (40 atoms): 1,430 to 5,716 s each on 32 vCPUs (AMD EPYC, Intel Xeon).", "HSE06 single point at the peak, in VASP (40 atoms): 1,775 s on 32 vCPUs (Intel Xeon).", "r²SCAN single point at the peak, in VASP (40 atoms): 128 s on 32 vCPUs (AMD EPYC).", "r²SCAN phonons and stiffness of the unstrained crystal, in VASP (40 atoms): 10,218 s on 32 vCPUs (AMD EPYC).", "r²SCAN phonons and stiffness of the strained crystal, in VASP, 3 runs (40 atoms): 13,606 to 21,925 s each on 32 vCPUs (AMD EPYC).", "PBEsol relaxation of the crystal, in VASP (40 atoms): 636 s on 32 vCPUs (AMD EPYC).", "PBEsol relaxations along the path, in VASP, 8 runs (40 atoms): 875 to 2,865 s each on 32 vCPUs (AMD EPYC).", "RPBE relaxation of the crystal, in VASP (40 atoms): 448 s on 32 vCPUs (Intel Xeon).", "RPBE relaxations along the path, in VASP, 2 runs (40 atoms): 1,338 to 1,577 s each on 32 vCPUs (AMD EPYC)."]}